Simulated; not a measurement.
{"property": "nucleation of a metal on a surface: a small cluster, flat against heaped", "metal": "Sb", "atoms": 3, "substrate": "Ti(0001)", "series": ["Sb clusters on Ti(0001), by the number of atoms", "Clusters of 3 atoms on Ti(0001), by the metal", "Clusters of 3 Sb atoms, by the substrate"], "slab": "The slab was cut from the bulk crystal, and its lowest 32 atoms are held. Its cell has 64 atoms.", "method": "Plane-wave PAW DFT, with a dipole correction, a 3×3 k-mesh and 0.15 eV of Gaussian smearing, from which the energies are extrapolated to none. PBEsol (cutoff 420 eV) chose the structures. r²SCAN+rVV10 (450 eV) and RPBE (420 eV) relaxed those again wherever they give a value, with no wider search. Each of these has its own lattice constant, with r²SCAN+rVV10's c/a. In the DFT code each final energy had a search for lower electronic states with collinear spins, which doesn't try every magnetic order. There is no spin–orbit, zero-point or thermal term, and no vibrations were calculated. The free atom is in each method's lowest state, which needn't be the real atom's.", "search": "The learned potentials PET-MAD-S v1.6.0 and PET-OMat-S v1.0.0 (with D3) relaxed 200 random, grown and altered starts, and any that split or came within 4.3 Å of its periodic image was dropped. PBEsol at 420 eV on a 2×2 k-mesh shifted off Γ began to relax 11 of their low structures, and went on with 7, of which 1 had the full settings. A potential also chose some of the relaxations' steps, but every structure here ends on DFT's own forces (at most 0.06 eV/Å, or 0.08 in the other relaxed methods).", "definitions": "A cluster is heaped if an atom sits on top of others, or stands over 1.2 Å above one and clearly further from the slab, so an upright one counts. Any other is called flat, and can be tilted, puckered or even three-dimensional. Either may be a saddle. One under which a bond of the slab has parted counts apart, as reacted. Reactions, alloying and defects weren't searched for. But for their difference, the energies are of the lower of flat and heaped, and a positive binding is a gain.", "known_errors": "This method missed our own marks against measurements. In r²SCAN+rVV10, dimers' binding on metals had a median error of 47% (0.09 eV; always guessing the measured median gives 34%), too strong in 6 of 14, with the right sign in 10 of 11 changes over 0.1 eV. Lone atoms' binding, nearly all on metals, had a median error of 26% (0.53 eV; always guessing the measured median gives 15%), too strong in 21 of 26, with the right sign in 48 of 62 changes over 0.1 eV. Whether the flat cluster of six is the lower gave the observed wetting in 50 of 59 pairs, and wrongly said 'wets' in 9 and 'does not wet' in 0, while guessing that metals alone are wetted gets 50. No nitride, silica or passivated face was among these. A search of twice the effort from another seed, on 25 random pairs of this sort, ended over 0.1 eV lower for 8 of 129 structures and as much higher for 1 (by at most 1.2 eV, or 11% of that one's binding against free atoms). It found 6 forms that the first hadn't, and missed 3. With a denser mesh (and a metal one layer thicker) or a wider sheet, the binding per atom of 12 clusters of four against free atoms moved by at most 0.09 eV (2%). Heaped less flat moved by at most 0.11 eV (10% of its mean size), but for one case whose new search missed the lowest heap, by 2.0 eV.", "doubts": ["Some of these results are doubtful; see the notes after them."], "energies_eV": {"binding per atom, against lone adatoms": {"PBEsol": 0.0, "RPBE": -0.06}, "binding of the last atom, against a lone adatom": {"PBEsol": 0.01, "RPBE": -0.11}, "binding per atom, against free atoms": {"PBEsol": 4.84, "RPBE": 3.89}}, "agreement_on_the_sign": {"binding per atom, against lone adatoms": "too close to tell, as a value is within 0.04 eV of zero"}, "changes_of_form": ["In r²SCAN+rVV10 the flat cluster fell apart."], "forms_not_found": {"heaped": "Of the heaped structures that PBEsol followed, 3 became flat."}, "structures_in_PBEsol": {"surface_cell_ang": [[11.6, 0.0], [5.8, 10.05]], "flat": {"shape": "planar", "raised_atoms": 0, "distances_between_neighbours_ang": [3.26, 3.28, 3.28], "each_atom's_nearest_in_the_slab_ang": ["Ti 2.68, Ti 2.90", "Ti 2.68, Ti 2.90", "Ti 2.68, Ti 2.91"], "heights_over_the_clean_slab's_highest_atom_but_H_ang": [2.18, 2.18, 2.18], "largest_move_of_a_slab_atom_but_H_ang": 0.32, "atoms'_Hirshfeld_moments_muB": [0.0, 0.0, 0.0], "moment_of_the_cell_muB": 12.6, "work_function_eV": 4.55, "binding_within_the_cluster_lifted_off_and_frozen_eV": 4.17, "binding_of_that_frozen_cluster_to_the_slab_eV": 10.34, "distance_to_its_periodic_image_ang": 8.9, "atoms_from_its_middle_ang": ["Sb 0.93 1.64 0.00", "Sb -1.89 -0.01 0.00", "Sb 0.96 -1.63 0.00"], "nearest_slab_atoms_ang": ["Ti 1.46 -2.57 -2.46", "Ti -2.95 0.02 -2.46", "Ti 1.49 2.54 -2.46", "Ti 0.00 0.00 -2.20", "Ti -1.40 2.37 -1.90", "Ti -1.35 -2.40 -1.90", "Ti 2.76 0.03 -1.90"]}}, "lone_adatom": {"binding_against_the_free_atom_eV": {"PBEsol": 4.84, "r²SCAN+rVV10": 4.54, "RPBE": 3.95}, "in_PBEsol": {"each_atom's_nearest_in_the_slab_ang": ["Ti 2.71, Ti 2.72, Ti 2.93, Ti 3.04"], "heights_over_the_clean_slab's_highest_atom_but_H_ang": [1.98], "largest_move_of_a_slab_atom_but_H_ang": 0.28, "atoms'_Hirshfeld_moments_muB": [0.0], "moment_of_the_cell_muB": 14.9, "work_function_eV": 4.55}}, "free_atom's_unpaired_electrons": {"PBEsol": 3.0, "r²SCAN+rVV10": 3.0, "RPBE": 3.0}, "clean_slab_in_PBEsol": {"work_function_eV": 4.47}, "other_runs": "Those of the lone adatom, the clean slab and the other references are in this pair's record of two atoms, and each smaller cluster's in its own.", "notes_on_the_results": {"doubts": ["The program questioned the state or energy of the lone adatom in PBEsol (unconfirmed_state), the flat cluster of 2 in PBEsol (unconfirmed_state), the heaped cluster of 2 in PBEsol (unconfirmed_state), the flat cluster in PBEsol (unconfirmed_state) and the clean slab in PBEsol (unconfirmed_state).", "The clean slab is magnetic in PBEsol, r²SCAN+rVV10 and RPBE, which may be an artefact, and the energies there include whatever of that magnetism the metal quenches."]}, "run_times": ["search for a cluster's structures on the learned potential PET-MAD-S v1.6.0 (67 atoms): 589 s on 8 vCPUs (AMD EPYC).", "search for a cluster's structures on the learned potential PET-OMat-S v1.0.0 (67 atoms): 400 s on 8 vCPUs (AMD EPYC).", "PBEsol points of a first look at a cluster (first steps chosen on PET-MAD-S v1.6.0, corrected to them), in the DFT code, 4 runs (67 atoms): 307 to 556 s each on 8 vCPUs (AMD EPYC 9755, Intel Xeon).", "PBEsol points of a first look at a cluster (first steps chosen on PET-OMat-S v1.0.0, corrected to them), in the DFT code, 7 runs (67 atoms): 343 to 534 s each on 8 vCPUs (AMD EPYC 9755).", "PBEsol points that relax a cluster (first steps chosen on PET-MAD-S v1.6.0, corrected to them), in the DFT code (67 atoms): 186 s on 8 vCPUs (AMD EPYC).", "PBEsol points that relax a cluster (first steps chosen on PET-OMat-S v1.0.0, corrected to them), in the DFT code, 3 runs (67 atoms): 886 to 2,095 s each on 8 vCPUs (AMD EPYC, AMD EPYC 9755, Intel Xeon).", "PBEsol points that relax a cluster, with the search for lower states (first steps chosen on PET-OMat-S v1.0.0, corrected to them), in the DFT code (67 atoms): 1,985 s on 16 vCPUs (Intel Xeon).", "r²SCAN+rVV10 points that relax a cluster, with the search for lower states (first steps chosen on PET-OMat-S v1.0.0, corrected to them), in the DFT code (67 atoms): 4,503 s on 16 vCPUs (Intel Xeon).", "RPBE points that relax a cluster, with the search for lower states (first steps chosen on PET-OMat-S v1.0.0, corrected to them), in the DFT code (67 atoms): 957 s on 16 vCPUs (Intel Xeon Platinum 8375C).", "PBEsol single points of a cluster lifted off its slab, with the search for lower states, in the DFT code (3 atoms): 20 s on 8 vCPUs (Intel Xeon)."]}